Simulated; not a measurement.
{"material": "Fd-3m YPt₂(110) on Fm-3m Cs₂ZrCl₆(110)", "family": "metals on semiconductors and insulators", "design": {"substrate": "Cs2ZrCl6", "film": "YPt2", "fit": 1}, "method": "One abrupt interface between two stoichiometric slabs in vacuum, at 0 K, with the film strained to the substrate. Indices are on the axes of each space group's standard setting. Each crystal was relaxed beforehand in r²SCAN+rVV10 in VASP. The learned potential PET-MAD ranked its faces and endings, and with D3 chose the arrangement, and but for magnetic metals and some other magnets set the film's thinning and inner displacements and each slab's far face, which DFT holds as they are. r²SCAN+rVV10 in our DFT code (PAW, 480 eV, dipole correction) relaxed up to 6 Å on each side of the interface, and the same atoms of each slab alone, for up to three pairs of endings. The values are those of the pair with the highest work of separation less the cost of its two cuts, which is the potential's less what the bare slabs gain in DFT. Band edges are those of the unstrained bulk crystals in HSE06, plus any spin–orbit shift from r²SCAN in VASP, lined up by the atoms' potentials in each slab's middle, and followed to the interface along any field there.", "check_against_measurements": {"summary": "The barriers were compared with published measurements on 249 pairs, whatever face was measured and with a pair's two barriers related by its measured gap, and were 0.45 eV off for electrons and 0.53 for holes (root mean square), with the largest misses on wide gaps. Their differences between two substrates under one metal beat predicting none, though for electrons only narrowly without the gaps of over 5 eV, but those between two metals on one substrate didn't: they were 0.44 eV off against 0.38, though 70% of those measured at 0.2 eV or more had the right sign. The works were compared with those of 62 pairs, mostly from liquid drops on ceramics or glass and then raised by 28% (the median by which the solid metals' calculated surface energies exceed their liquids' measured surface tensions), and were 0.76 J/m² too high on average, most of all on nitrides, SiC and diamond, and their differences were worse than predicting none (1.04 against 0.54 J/m²). The dipole is unchecked. Where two metals' barriers were calculated to differ by 0.65 eV or more, the measured difference was typically a third of that, so a ranking of metals is the calculation's, and may not hold in real contacts. The 25 electron barriers that were calculated at 0.6 eV or less, with 1.5 eV or more for holes, were 0.5 eV too low on average. About a fifth of the library was added after this comparison: most of its magnets, ordered alloys and semimetals, every crystal of over 24 atoms, and those with Pr, Nd or a noble gas. Eleven electron barriers with those metals, seven of them Cr's, were then 0.77 eV off, or 0.43 without Cr on BN, which was 2.2 eV too low. Three more were stopped unfinished.", "properties": {"electron barrier": {"bar": "missed, with an error in a change of substrate of 0.63 eV, against a bar of 0.40 and 1.31 for predicting no change", "least_change_taken_as_resolved": "0.65 eV"}, "hole barrier": {"bar": "missed, with an error in a change of substrate of 0.80 eV, against a bar of 0.40 and 1.71 for predicting no change", "least_change_taken_as_resolved": "0.8 eV"}}, "failed": {"a barrier's change between two metals on one substrate": "an error of 0.44 eV, against a bar of 0.40 and 0.38 for predicting no change", "work of separation": "an error in a change of 1.04 J/m², against a bar of 0.45 and 0.54 for predicting no change"}}, "known_limit": "Against measurements of liquid metals on crystals with a gap, this method's works of separation did worse than predicting no change. They are those of ideal, clean faces, and can be many times the measured ones, above all on diamond, SiC and nitrides. Our DFT code often warns that a k-mesh, which is shifted off Γ, lacks the crystal's symmetry. For 107 bulk crystals with that warning, the HSE06 gaps were within 0.1 eV of VASP's. Its effect on the slabs is untested.", "warnings": ["Nothing tests how far the two crystals would react in time, or whether this interface could be grown. Other faces, endings or oxygen contents can give very different values."], "caution": "Some of these results are doubtful; see the notes after them.", "substrate": {"formula": "Cs2ZrCl6", "space_group": "Fm-3m", "lattice_lengths_A": [10.317, 10.317, 10.317], "face": "(110)", "cells_in_the_ending": 1, "outer_planes_before_relaxing": "Cl₂, Cs₂ZrCl₂ at 1.7 Å (the cut goes through a plane of Cl₄, and leaves it partly filled, with Cl₂)", "on_the_relaxed_bare_face": "each element's outermost atom lies at a depth of 0.0 Å for Cl, 1.6 Å for Zr and 1.8 Å for Cs", "hse06_gap_eV": 4.92, "r2scan_rvv10_gap_without_spin_orbit_coupling_eV": 4.04, "spin_orbit_coupling_included": true, "bare_ionisation_energy_eV": 8.16, "bare_electron_affinity_eV": 3.23}, "film": {"formula": "YPt2", "space_group": "Fd-3m", "lattice_lengths_A": [7.633, 7.633, 7.633], "face": "(110)", "cells_in_the_ending": 1, "outer_planes_before_relaxing": "Pt, Y₂Pt₂ at 1.3 Å, Pt₂ at 2.7 Å (the cut goes through a plane of Pt₂, and leaves it partly filled, with Pt)", "on_the_relaxed_bare_face": "each element's outermost atom lies at a depth of 0.0 Å for Pt and 0.3 Å for Y", "note": "The lattice lengths are the unstrained crystal's, and the bare levels the strained film's.", "bare_work_function_eV": 3.98}, "fit": "2 cells of YPt₂(110) on 1 of Cs₂ZrCl₆(110), with [001] along [1-10], in 75.3 Å² and 105 atoms; the film is strained by −4.4% and −4.4% in the plane and +4.6% along its normal", "values": {"electron_barrier_eV": 0.34, "hole_barrier_eV": 4.58, "work_of_separation_J_per_m2": 0.52, "shortest_distance_across_A": 2.82, "interface_dipole_eV": 0.41}, "standard_errors": {}, "definitions": {"electron_barrier_eV": "The substrate's conduction edge less the Fermi level.", "hole_barrier_eV": "The Fermi level less the substrate's valence edge.", "work_of_separation_J_per_m2": "The energy to part the interface into two relaxed slabs, with the film still strained.", "shortest_distance_across_A": "The shortest distance between an atom of the substrate and one of the film.", "interface_dipole_eV": "How far joining raises the film's levels against the substrate's, from where a common vacuum level puts them."}, "search": ["the learned potential PET-MAD, with D3's dispersion, relaxed 30 placings of 3 pairs of endings, and has a work of separation of 0.65 J/m² for this one", "Cs₂ZrCl₆ ends, before relaxing and in one cell of its face, in Cl₂, Cs₂ZrCl₂ at 1.7 Å (the cut goes through a plane of Cl₄, and leaves it partly filled, with Cl₂)", "YPt₂ ends, before relaxing and in one cell of its face, in Pt, Y₂Pt₂ at 1.3 Å, Pt₂ at 2.7 Å (the cut goes through a plane of Pt₂, and leaves it partly filled, with Pt)"], "other_endings": ["in the same DFT with YPt₂ ending in Y₂Pt₂, Pt₂ at 1.3 Å, Y₂Pt₂ at 2.7 Å, which ranks 0.11 J/m² behind: electron barrier 0.40 eV, hole barrier 4.53 eV, dipole −0.76 eV and work of separation 0.55 J/m², with a bare work function of 2.87 eV for YPt₂ and Y–Cl nearest across (its joined cell's furthest atom, of Pt, moved 1.02 Å; less sure, for charge in r²SCAN's own bands)", "in the same DFT with YPt₂ ending in Pt₂, Y₂Pt₂ at 1.3 Å, Pt₂ at 2.7 Å, which ranks 0.28 J/m² behind: electron barrier 0.82 eV, hole barrier 4.10 eV, dipole +0.61 eV and work of separation 0.38 J/m², with a bare work function of 4.67 eV for YPt₂ and Pt–Cl nearest across (its joined cell's furthest atom, of Cl, moved 0.87 Å)"], "bonding": "shortest distance across 2.82 Å (Y–Cl, the film's atom first); contacts within 1.17 times their covalent radii and 0.7 Å of both atoms' shortest: Y–Cl 6.6 per nm² at 2.82–3.05 Å, Pt–Cs 2.7 per nm² at 3.54 Å", "structure": {"cell_A": [[7.295, 0.0, 0.0], [0.0, 10.317, 0.0], [0.0, 0.0, 48.0]], "symbols": "Cl Cl Cs Cs Zr Cl Cl Cl Cl Cl Cl Cs Cs Zr Cl Cl Cl Cl Cl Cl Cs Cs Zr Cl Cl Cl Cl Cl Cl Cs Cs Zr Cl Cl Cl Cl Cl Cl Cs Cs Zr Cl Cl Cl Cl Pt Y Y Pt Pt Pt Pt Y Y Pt Pt Pt Pt Y Y Pt Pt Pt Pt Y Y Pt Pt Pt Pt Y Y Pt Pt Pt Pt Y Y Pt Pt Pt Pt Y Y Pt Pt Pt Pt Y Y Pt Pt Pt Pt Y Y Pt Pt Pt Pt Y Y Pt Pt Pt", "substrate_atoms": 45, "positions_from_the_learned_potential_A": [[5.49, 0.0, 7.43], [1.79, 10.31, 7.43], [3.65, 2.44, 9.26], [3.65, 7.87, 9.25], [7.29, 0.0, 9.08], [7.29, 7.84, 9.16], [7.29, 2.48, 9.16], [1.71, 10.32, 10.91], [5.58, 10.31, 10.91], [1.92, 5.16, 11.05], [5.38, 5.15, 11.05], [0.0, 7.76, 12.8], [0.0, 2.56, 12.8], [3.65, 5.16, 12.83], [3.64, 2.69, 12.84], [3.65, 7.63, 12.84], [5.4, 5.16, 14.57], [1.9, 5.16, 14.57], [5.55, 10.32, 14.72], [1.75, 10.32, 14.72], [3.65, 2.58, 16.47], [3.65, 7.74, 16.47], [0.0, 0.0, 16.47], [0.0, 7.84, 16.47], [0.0, 2.47, 16.47], [1.75, 0.0, 18.22], [5.55, 0.0, 18.22], [1.9, 5.16, 18.37], [5.4, 5.16, 18.37], [7.28, 7.74, 19.99], [7.28, 2.58, 19.98], [3.65, 5.16, 20.09], [3.65, 2.69, 20.16], [3.66, 7.63, 20.16], [5.41, 5.16, 21.89], [1.9, 5.16, 21.9], [5.58, 0.01, 22.23], [1.73, 10.32, 21.89], [3.68, 2.69, 23.73], [3.68, 7.65, 23.71], [0.21, 0.01, 23.77], [0.05, 7.8, 24.16], [0.06, 2.53, 24.13], [2.12, 0.01, 25.29], [5.82, 0.02, 25.71], [3.62, 8.27, 40.57], [6.23, 8.27, 39.75], [4.03, 5.69, 39.59], [1.45, 6.96, 39.22], [1.45, 9.57, 39.22], [6.61, 5.69, 38.44], [3.3, 8.26, 37.88], [2.48, 5.68, 36.57], [0.5, 8.26, 36.69], [5.21, 9.55, 36.6], [5.19, 6.96, 36.59], [3.42, 8.27, 35.14], [7.08, 5.68, 35.28], [6.16, 8.26, 33.82], [4.25, 5.69, 33.82], [1.56, 6.97, 33.82], [1.56, 9.55, 33.82], [7.04, 5.68, 32.39], [3.4, 8.26, 32.48], [2.41, 5.66, 31.08], [0.37, 8.24, 30.65], [5.17, 9.54, 31.05], [5.15, 6.94, 31.04], [3.22, 8.25, 29.8], [7.0, 5.69, 29.47], [6.84, 7.79, 26.93], [4.47, 5.35, 28.28], [1.82, 6.66, 28.23], [1.42, 9.31, 28.2], [4.07, 7.88, 27.22], [3.62, 3.11, 40.57], [6.23, 3.11, 39.75], [4.03, 0.53, 39.59], [1.45, 1.8, 39.22], [1.45, 4.41, 39.22], [6.61, 0.53, 38.44], [3.3, 3.1, 37.88], [2.48, 0.52, 36.57], [0.5, 3.1, 36.69], [5.21, 4.39, 36.6], [5.19, 1.8, 36.59], [3.42, 3.11, 35.14], [7.08, 0.52, 35.28], [6.16, 3.1, 33.82], [4.25, 0.53, 33.82], [1.56, 1.81, 33.82], [1.56, 4.39, 33.82], [7.03, 0.54, 32.38], [3.4, 3.1, 32.47], [2.42, 0.5, 31.09], [0.35, 3.07, 30.59], [5.18, 4.38, 31.06], [5.11, 1.78, 31.0], [3.18, 3.17, 29.79], [6.91, 0.52, 29.42], [6.8, 2.5, 26.91], [4.4, 0.22, 28.25], [1.8, 1.52, 28.32], [1.4, 4.14, 28.04], [4.03, 2.85, 27.21]], "relaxed_positions_A": [[5.49, 0.0, 7.43], [1.79, 10.31, 7.43], [3.65, 2.44, 9.26], [3.65, 7.87, 9.25], [7.29, 0.0, 9.08], [7.29, 7.84, 9.16], [7.29, 2.48, 9.16], [1.71, 10.32, 10.91], [5.58, 10.31, 10.91], [1.92, 5.16, 11.05], [5.38, 5.15, 11.05], [0.0, 7.76, 12.8], [0.0, 2.56, 12.8], [3.65, 5.16, 12.83], [3.64, 2.69, 12.84], [3.65, 7.63, 12.84], [5.4, 5.16, 14.57], [1.9, 5.16, 14.57], [5.55, 10.32, 14.72], [1.75, 10.32, 14.72], [3.65, 2.58, 16.47], [3.65, 7.74, 16.47], [0.0, 0.0, 16.47], [0.0, 7.84, 16.47], [0.0, 2.47, 16.47], [1.75, 0.0, 18.22], [5.55, 0.0, 18.22], [1.9, 5.16, 18.37], [5.4, 5.16, 18.37], [7.29, 7.75, 20.1], [7.28, 2.57, 20.1], [3.65, 5.16, 20.11], [3.66, 2.69, 20.13], [3.65, 7.64, 20.12], [5.41, 5.17, 21.89], [1.88, 5.17, 21.88], [5.55, -0.01, 22.21], [1.71, 10.33, 21.88], [3.64, 2.67, 23.72], [3.64, 7.67, 23.72], [0.15, 0.01, 23.8], [0.06, 7.74, 24.08], [0.04, 2.58, 24.07], [2.09, 0.03, 25.28], [5.8, 0.02, 25.7], [3.65, 8.29, 40.6], [6.27, 8.29, 39.78], [4.06, 5.71, 39.61], [1.48, 6.98, 39.25], [1.48, 9.59, 39.25], [6.64, 5.71, 38.47], [3.33, 8.28, 37.91], [2.52, 5.7, 36.6], [0.53, 8.28, 36.72], [5.24, 9.57, 36.63], [5.22, 6.98, 36.62], [3.45, 8.29, 35.17], [7.12, 5.7, 35.31], [6.19, 8.28, 33.85], [4.28, 5.71, 33.85], [1.59, 6.99, 33.85], [1.59, 9.57, 33.84], [7.03, 5.71, 32.41], [3.44, 8.27, 32.49], [2.41, 5.67, 31.15], [0.38, 8.25, 30.63], [5.19, 9.53, 31.04], [5.14, 6.92, 31.02], [3.2, 8.26, 29.8], [7.04, 5.69, 29.44], [6.85, 7.71, 26.85], [4.48, 5.37, 28.34], [1.82, 6.66, 28.17], [1.41, 9.29, 28.15], [4.08, 7.86, 27.22], [3.65, 3.13, 40.6], [6.27, 3.13, 39.78], [4.06, 0.55, 39.61], [1.48, 1.83, 39.25], [1.48, 4.43, 39.25], [6.64, 0.55, 38.47], [3.33, 3.12, 37.91], [2.52, 0.54, 36.6], [0.53, 3.12, 36.72], [5.24, 4.41, 36.63], [5.22, 1.82, 36.62], [3.45, 3.13, 35.17], [7.12, 0.55, 35.31], [6.19, 3.12, 33.85], [4.28, 0.55, 33.85], [1.59, 1.84, 33.85], [1.59, 4.41, 33.84], [7.04, 0.56, 32.38], [3.44, 3.11, 32.5], [2.42, 0.52, 31.13], [0.36, 3.08, 30.55], [5.21, 4.37, 31.06], [5.1, 1.76, 30.99], [3.17, 3.18, 29.8], [6.96, 0.54, 29.43], [6.79, 2.51, 26.85], [4.44, 0.2, 28.28], [1.82, 1.51, 28.28], [1.42, 4.13, 27.97], [4.02, 2.87, 27.23]], "largest_force_eV_per_A": 0.032}, "notes_on_the_results": {"warnings": ["Cs₂ZrCl₆'s bare levels, and so the dipole, are those of its partly filled plane, and may be far from a real surface's. So may the line-up, where the crystals hardly bond.", "The joined cell has rearranged, moving an atom of Y in YPt₂ by 1.6 Å, and another search could end elsewhere.", "The crystals have begun to react or mix, and the values include that. These atoms have lost at least half of their shortest bonds to their own crystal, and are bonded to the other: 1 Y of YPt₂ (from Pt to Cl)."]}, "run_times": ["structure search with the learned potential PET-MAD and D3 (105 atoms): 267 s on 16 vCPUs (AMD EPYC).", "r²SCAN+rVV10 potentials and edges of a bulk crystal in our DFT code (9 atoms): 8 s on 16 vCPUs (AMD EPYC).", "HSE06 band edges of a bulk crystal in our DFT code (9 atoms): 10 s on 16 vCPUs (AMD EPYC).", "r²SCAN+rVV10 relaxation of a slab in our DFT code, 7 runs (45 to 105 atoms): 29 to 366 s each on 16 vCPUs (AMD EPYC, Intel Xeon).", "r²SCAN+rVV10 single point of a slab in our DFT code, 7 runs (45 to 105 atoms): 43 to 836 s each on 16 vCPUs (AMD EPYC, Intel Xeon)."]}